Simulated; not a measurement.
{"series": "The size of Ni on a site of B in crystals with a gap, at the charge 0", "what_changes": "the host", "about": "These values are gathered from the members' own records, and the series may have further members that aren't given here. A pair of members is compared in the methods that have both. The methods disagree on it if two put it in opposite orders, each by more than any stated margin, and it's otherwise too close to tell if one is within that margin. Signs are counted likewise. A percentage is null where the mean size is within the margin. Agreement between methods doesn't show that they're right.", "quantities": [{"quantity": "the relaxation volume, in Å³", "methods_and_checks": ["Plane-wave PAW DFT, from supercells' stresses, with each method on its own lattice. Against measurements, and as a share of their mean size, HSE06 missed the volumes of 12 dopants in Si, Ge, GaAs and diamond by 20% on average, the pressure shifts of 16 levels in Si, Ge, GaAs and InP by 19%, and the traceless dipoles of 6 defects in Si and diamond by 26%, with every clear sign right. Most of those levels' shifts are largely the band's own. No other host was checked, and so no oxide or nitride."], "members": [{"member": "zinc-blende BAs", "HSE06": 10.6, "DD-r²SCAN": 10.4, "r²SCAN": 10.2}, {"member": "zinc-blende BN", "HSE06": 8.5, "DD-r²SCAN": 8.6, "r²SCAN": 8.6}], "agreement": {"margin": 0.7, "all methods": {"on_each_member's_sign": {"agree": 2, "disagree": 0}, "on_each_pair's_order": {"agree": 1, "disagree": 0}}, "DD-r²SCAN against HSE06": {"on_each_member's_sign": {"agree": 2, "disagree": 0}, "on_each_pair's_order": {"agree": 1, "disagree": 0}, "mean_difference": -0.05, "mean_absolute_difference_as_percent_of_the_mean_size": 1.6, "mean_absolute_difference_in_changes_between_members_as_percent_of_their_mean_size": 14.3}, "r²SCAN against HSE06": {"on_each_member's_sign": {"agree": 2, "disagree": 0}, "on_each_pair's_order": {"agree": 1, "disagree": 0}, "mean_difference": -0.15, "mean_absolute_difference_as_percent_of_the_mean_size": 2.6, "mean_absolute_difference_in_changes_between_members_as_percent_of_their_mean_size": 23.8}}}]}